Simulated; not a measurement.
{"series": "Adsorption of RuCp2 on monoclinic ZrO₂(-111), beyond DFT", "what_changes": "how the surface is ended", "about": "These values are gathered from the members' own records, and the series may have further members that aren't given here. A pair of members is compared in the methods that have both. The methods disagree on it if two put it in opposite orders, each by more than any stated margin, and it's otherwise too close to tell if one is within that margin. Signs are counted likewise. A percentage is null where the mean size is within the margin. Agreement between methods doesn't show that they're right.", "quantities": [{"quantity": "adsorption energy, in eV", "methods_and_checks": ["Plane-wave PAW DFT, with one adsorbate in a periodic slab's cell. A learned potential proposed the poses, r²SCAN+rVV10 relaxed the best, and the other functionals took its lowest structure, which they relaxed again on metals and left as it was elsewhere, so another form may be lower in them. Each value is for the lowest structure found in which the adsorbate stays whole, counted from the clean slab and the free adsorbate, and is negative for binding. A member that reacted in every start, or in effect in its lowest structure, is missing. Reactions weren't searched for and no barrier was calculated, so a member with no remark on a lower product may be only metastable too. Members can also differ in their cell, as each one's coverage shows, and unlike surfaces in their slab's thickness and in how fully they're ended. The methods beyond DFT are single points on r²SCAN+rVV10's structures. The RPA takes the whole slab and PBEsol's orbitals, and rSE adds renormalised single excitations. A CCSD(T)-corrected value is RPA+rSE's on the slab, or failing that r²SCAN+rVV10's, plus CCSD(T)'s difference from it on a capped cluster."], "members": [{"member": "bare monoclinic ZrO₂(-111)", "note": "0.8 per nm²; C partly bonded to the surface's Zr at 3.06 Å; in r²SCAN+rVV10 its class is unchecked against measurements; in RPA+rSE its class is unchecked against measurements", "RPA+rSE": -0.93, "RPA": -0.73, "r²SCAN+rVV10": -0.92, "rev-vdW-DF2": -0.72, "RPBE-D3": -0.76, "HSE06-D3": -1.04, "ωB97M-V": -1.0}, {"member": "hydroxylated monoclinic ZrO₂(-111), with 4.5 bridging OH per nm²", "note": "0.8 per nm²; H partly bonded to the surface's Zr at 2.58 Å; in r²SCAN+rVV10 its class is unchecked against measurements; in RPA+rSE its class is unchecked against measurements", "RPA+rSE": -0.82, "RPA": -0.64, "r²SCAN+rVV10": -0.86, "rev-vdW-DF2": -0.69, "RPBE-D3": -0.87, "HSE06-D3": -1.05, "ωB97M-V": -0.93}], "agreement": {"margin": 0.05, "all methods": {"on_each_member's_sign": {"agree": 2, "disagree": 0}, "on_each_pair's_order": {"agree": 0, "disagree": 1}}, "RPA against RPA+rSE": {"on_each_member's_sign": {"agree": 2, "disagree": 0}, "on_each_pair's_order": {"agree": 1, "disagree": 0}, "mean_difference": 0.19, "mean_absolute_difference_as_percent_of_the_mean_size": 21.7, "mean_absolute_difference_in_changes_between_members_as_percent_of_their_mean_size": 18.2}, "r²SCAN+rVV10 against RPA+rSE": {"on_each_member's_sign": {"agree": 2, "disagree": 0}, "on_each_pair's_order": {"agree": 1, "disagree": 0}, "mean_difference": -0.015, "mean_absolute_difference_as_percent_of_the_mean_size": 2.9, "mean_absolute_difference_in_changes_between_members_as_percent_of_their_mean_size": 45.5}, "rev-vdW-DF2 against RPA+rSE": {"on_each_member's_sign": {"agree": 2, "disagree": 0}, "on_each_pair's_order": {"agree": 0, "disagree": 0, "too_close_to_tell": 1}, "mean_difference": 0.17, "mean_absolute_difference_as_percent_of_the_mean_size": 19.4, "mean_absolute_difference_in_changes_between_members_as_percent_of_their_mean_size": 72.7}, "RPBE-D3 against RPA+rSE": {"on_each_member's_sign": {"agree": 2, "disagree": 0}, "on_each_pair's_order": {"agree": 0, "disagree": 1}, "mean_difference": 0.06, "mean_absolute_difference_as_percent_of_the_mean_size": 12.6, "mean_absolute_difference_in_changes_between_members_as_percent_of_their_mean_size": 200.0}, "HSE06-D3 against RPA+rSE": {"on_each_member's_sign": {"agree": 2, "disagree": 0}, "on_each_pair's_order": {"agree": 0, "disagree": 0, "too_close_to_tell": 1}, "mean_difference": -0.17, "mean_absolute_difference_as_percent_of_the_mean_size": 19.4, "mean_absolute_difference_in_changes_between_members_as_percent_of_their_mean_size": 109.1}, "ωB97M-V against RPA+rSE": {"on_each_member's_sign": {"agree": 2, "disagree": 0}, "on_each_pair's_order": {"agree": 1, "disagree": 0}, "mean_difference": -0.09, "mean_absolute_difference_as_percent_of_the_mean_size": 10.3, "mean_absolute_difference_in_changes_between_members_as_percent_of_their_mean_size": 36.4}}}]}